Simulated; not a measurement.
{"title": "Diffusion of W through V₂AlC, as an interstitial", "series": ["Guests in V₂AlC, between the sites", "W in conducting carbides, between the sites"], "method": "Plane-wave PAW DFT in our DFT code, in a neutral periodic cell of the ideal crystal, of fixed size, at 0 K, with no zero-point energy or spin–orbit coupling. The learned potential PET-OMat-S 1.0 proposed starting structures, and gives none of the values. r²SCAN relaxed them with quicker settings: a 2×2×2 k-mesh, a smearing of 0.2 eV, coarser grids, larger cores for a host's late metals, and plane waves that fade out around 390 eV. r²SCAN's energies are single points at those structures, on a 6×6×5 mesh (interpolated from a coarser one) with that cutoff at 390 eV and a search for lower electronic and magnetic states, and are extrapolated from a smearing of 0.1 eV to none. PBEsol, RPBE and optB86b-vdW gave single points on the coarse mesh, with spin only where r²SCAN has moments and with those structures stretched to each one's own lattice, and take r²SCAN's correction for the mesh. HSE06 did likewise at r²SCAN's lattice, for r²SCAN's lowest form and highest saddle alone, though a hybrid on so coarse a mesh is unreliable in a conductor.", "search": "The potential found 28 forms and tried 125 paths between them. r²SCAN then made 36 relaxations, screened the saddles that could matter by single points, and made 23 climbing-image elastic bands, from bent starts. No saddle's vibrations were calculated. The search lets the guest push out a host atom that stays near, but adds no other defect to the ideal crystal. This is diffusion through the perfect lattice, while in a real film grain boundaries are often much faster.", "definitions": "The migration barrier is the highest saddle of the lowest path found on which the guest can travel without end, over the defect's lowest form. The highest saddle over the guest's own element is the solution energy plus the barrier. The guest comes from body-centred cubic W. The host's formation energy takes its carbon from diamond. A relaxation volume is by how much the defect would swell the crystal at a fixed shape (which the bulk modulus also assumes), and directions are on the conventional cell's three axes.", "known_errors": "Interstitials' barriers in compounds haven't been checked against measurements. In tests, a final mesh 1.6 times as dense moved 9 barriers by 0.01 eV on average (0.4% of their size, and 0.03 eV at most), and 21 vacancies' formation energies by 0.03 eV on average (1.4% of their size, and 0.13 eV at most). Cells of twice the size moved 14 barriers by 0.09 eV on average (3.0% of their size, and 0.39 eV at most), and 12 vacancies' formation energies by 0.07 eV on average (2.3% of their size, and 0.29 eV at most). VASP in our DFT code's place moved 7 barriers by 0.01 eV on average (0.3% of their size, and 0.02 eV at most), and 4 vacancies' formation energies by 0.01 eV on average (0.3% of their size, and 0.02 eV at most). The search can miss a lower path or form. Of 53 routes that a test searched again, twice as hard and with other potentials, 4 ended with a saddle or a resting form over 0.1 eV lower, and 2 with one that much higher, by up to 23% of the barrier. ", "doubts": ["Some of these results are doubtful; see the notes after them."], "host": {"name": "V₂AlC", "structure": "layered MAX phase", "space_group": "P6_3/mmc (194)", "r²SCAN lattice constants, Å": [2.886, 2.886, 13.119], "r²SCAN bulk modulus, GPa": 185, "supercell": "128 sites, at least 11.54 Å from their images", "formation energy, eV per atom": {"r²SCAN": -0.62, "PBEsol": -0.58, "RPBE": -0.56, "optB86b-vdW": -0.57}}, "values": {"migration barrier, eV": {"r²SCAN": 1.21, "PBEsol": 1.09, "RPBE": 1.03, "optB86b-vdW": 1.05, "HSE06": 1.35}, "solution energy, eV": {"r²SCAN": 4.77, "PBEsol": 4.78, "RPBE": 4.51, "optB86b-vdW": 4.54}, "highest saddle over the guest's own element, eV": {"r²SCAN": 5.99, "PBEsol": 5.87, "RPBE": 5.54, "optB86b-vdW": 5.59}, "directions": "That barrier is for travel within the (0 0 1) plane or any equivalent.", "migration barrier in all three dimensions (an upper bound), eV": {"r²SCAN": 4.61, "PBEsol": 4.44, "RPBE": 4.38, "optB86b-vdW": 4.42}, "with the guest never resting on a host atom's site": {"lowest such form over the lowest of all, eV": {"r²SCAN": 0.37, "PBEsol": 0.34, "RPBE": 0.32, "optB86b-vdW": 0.32}, "migration barrier from that form, eV": {"r²SCAN": 0.99, "PBEsol": 0.94, "RPBE": 0.89, "optB86b-vdW": 0.93}}, "agreement": "r²SCAN, PBEsol, RPBE and optB86b-vdW put the migration barrier from 1.03 to 1.21 eV, a spread of 15% of r²SCAN's value."}, "rates": {"about": "Each is log₁₀ of a rate in s⁻¹, as ν exp(−E/kT) with that functional's energy. ν is 3.2 THz, the frequency in a sine-shaped well of the limiting hop's r²SCAN height, length and mass. That leaves out the entropy and the number of equivalent hops, which can add two or more decades, and an error of 0.1 eV is 0.75 decades at 400 °C.", "one interstitial's passages over the highest saddle": {"100 °C": {"r²SCAN": -3.9, "PBEsol": -2.2, "RPBE": -1.4, "optB86b-vdW": -1.7}, "400 °C": {"r²SCAN": 3.4, "PBEsol": 4.3, "RPBE": 4.8, "optB86b-vdW": 4.6}, "800 °C": {"r²SCAN": 6.8, "PBEsol": 7.4, "RPBE": 7.7, "optB86b-vdW": 7.6}}}, "the lowest form, in r²SCAN": {"form": "The guest is on a site of Al, 0.03 Å from its centre. An atom of Al (4.4 Å from the guest) lies off the sites, 2.27 Å from an atom of Al.", "guest's nearest atoms' distances, Å": {"Al": [2.57, 2.64, 2.8, 2.84, 2.85, 2.97], "V": [2.72, 2.72, 2.75, 2.75, 2.77, 2.77]}, "guest's moment, μB": 0.0, "relaxation volume, Å³": 17.6, "atoms around the guest (x y z from it, Å)": "Al -2.52 -0.53 0.00; Al 2.64 -0.05 0.00; V -0.02 1.63 2.17; V -0.02 1.63 -2.17; V 1.40 -0.85 -2.21; V 1.40 -0.85 2.21; V -1.42 -0.87 2.22; V -1.42 -0.87 -2.22; Al -1.37 2.44 0.00; Al 1.39 2.47 0.00; Al 1.41 -2.48 0.00; Al -1.31 -2.67 0.00"}, "the highest saddle, in r²SCAN": {"on a hop in which": "an atom of Al moves 1.39 Å, an atom of Al moves 1.38 Å and the guest moves 1.27 Å", "guest's nearest atoms' distances, Å": {"Al": [2.37, 2.37, 2.56, 2.65], "V": [2.47, 2.47, 2.97, 2.97, 2.97, 2.97]}, "guest's moment, μB": 0.0, "relaxation volume, Å³": 21.1, "atoms around the guest (x y z from it, Å)": "Al 1.39 -1.91 0.00; Al -0.96 2.16 0.00; V -0.94 -0.55 -2.22; V -0.94 -0.54 2.22; Al 2.22 1.28 0.00; Al -2.29 -1.32 0.00; V 0.58 1.97 2.15; V 1.99 -0.48 2.15; V 0.58 1.97 -2.15; V 1.99 -0.48 -2.15; C 0.54 0.31 3.30; C 0.54 0.31 -3.30"}, "path": {"about": "Energies here are r²SCAN's with the quicker settings, over form A, which is the lowest with the final ones. These hops can be repeated without end, and each round advances the guest by 2.89 Å along [0 1 0] on average.", "forms": {"A": {"energy, eV": 0.0, "form": "The guest is on a site of Al, 0.03 Å from its centre. An atom of Al (4.4 Å from the guest) lies off the sites, 2.27 Å from an atom of Al."}, "B": {"energy, eV": 0.25, "form": "The guest is on a site of Al, 0.04 Å from its centre. An atom of Al (3.2 Å from the guest) lies off the sites, 2.25 Å from an atom of Al."}, "C": {"energy, eV": 0.32, "form": "The guest lies off the sites, 0.84 Å from the nearest. Empty or shared site: Al (0.8 Å from the guest). An atom of Al (2.3 Å from the guest) lies off the sites, 2.24 Å from an atom of Al."}}, "hops": [{"from": "B", "to": "C", "in which": "an atom of Al moves 1.62 Å and an atom of Al moves 1.59 Å", "top, eV": 0.61}, {"from": "C", "to": "C", "in which": "an atom of Al moves 1.39 Å, an atom of Al moves 1.38 Å and the guest moves 1.27 Å", "top, eV": 1.16}, {"from": "C", "to": "B", "in which": "an atom of Al moves 1.62 Å and an atom of Al moves 1.59 Å", "top, eV": 0.61}]}, "notes_on_the_results": {"doubts": ["The final run for another saddle fell 0.06 eV into another electronic or magnetic state, and the atoms weren't relaxed again."]}, "run_times": ["r²SCAN relaxation of the perfect supercell, in our DFT code (128 atoms): 65 s on 16 vCPUs (AMD EPYC).", "r²SCAN single points at the full cutoff, on the fine mesh with a search for lower electronic states, and on the coarse mesh, in our DFT code, 7 runs (128 to 129 atoms): 628 to 5,282 s each on 16 vCPUs (AMD EPYC, Intel Xeon).", "single points in PBEsol, RPBE, optB86b-vdW, in our DFT code (128 atoms): 207 s on 8 vCPUs (AMD EPYC).", "relaxations of a reference crystal or molecule in each functional, in our DFT code, 10 runs (1 to 8 atoms): 4 to 51 s each on 8 vCPUs (AMD EPYC, Intel Xeon).", "a search for forms and paths with the learned potential PET-OMat-S 1.0, which only proposes structures, 2 runs (129 atoms): 2,611 to 2,870 s each on 8 vCPUs (AMD EPYC).", "a stretch of the search for the lowest path, which is many r²SCAN relaxations and elastic bands, in our DFT code, 7 runs (129 atoms): 2,210 to 5,718 s each on 16 vCPUs (AMD EPYC, Intel Xeon).", "r²SCAN single points at the full cutoff, on the fine mesh with a search for lower electronic states, and on the coarse mesh, in our DFT code (129 atoms): 51 s on one H100.", "r²SCAN single points at the full cutoff, on the fine mesh with a search for lower electronic states, and on the coarse mesh, in our DFT code (129 atoms): 805 s on 32 vCPUs (AMD EPYC).", "single points in PBEsol, RPBE, optB86b-vdW, in our DFT code (129 atoms): 60 s on one H100.", "single points in HSE06, in our DFT code (129 atoms): 45 s on one H100."]}